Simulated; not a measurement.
{"what": "One Ar atom of 50 eV hits Si(111), with one H on each top Si atom, after 7.8 exchanges per nm² of H for F, along the normal, as an ion from a plasma would", "aimed_at": "a point 0.1 Å from the highest Si atom", "series": "Other records change one of the energy, the projectile, the angle, the aim and the surface.", "method": "Born–Oppenheimer dynamics on r²SCAN forces from plane-wave PAW DFT in VASP, at a cutoff of 400 eV, with the PAW files Si_GW, H_GW, F_GW_new and Ar_GW, one k-point off Γ, Gaussian smearing of 0.08 eV and no dipole correction. Our script moved the atoms by velocity Verlet, with a varying time step. The slab was relaxed in r²SCAN, to forces of 0.04 eV/Å, and starts at rest, with no thermal or zero-point motion. The Ar arrives as a neutral atom with 50 eV far from the surface, and stands for an ion that has been neutralised on its way in. The atoms at the slab's back are on weak springs, with friction and a mass of at least 16 daltons, so that they take up the shock as a deep solid would. Atoms over 4.3 Å to the side of the first contact have a weaker friction, which takes up what would have spread sideways, unless the projectile has touched them or they're off their sites. Spin-polarised states are tried as atoms come loose. They're also tried every 70 steps while a bond is broken. If a trial's state is lower, and the atom or group that gains the moment is loose, that gets the difference back as motion, having been pulled back by too high a state. Otherwise the difference is lost. Whatever comes clear of the slab is taken out of the cell, and its energy is corrected for the rest of its way by calculating it and the slab apart. The run ends 60 fs after the last atom had 1 eV or was on its way out, or at a limit of time or steps. It goes on for up to 510 fs after the hardest collision while a halogen, or a projectile heavier than He, is driven in and most of the energy is potential, since it may then rebound. If a bond has changed, an atom other than H is over 2 Å from its place, or the slab has gained or lost an atom, it's then relaxed with its back held, which is a sudden quench. Any fall to another spin state that VASP made by itself, between trials, counts in the total's error.", "surface": "The slab was cut from the bulk crystal, with 3 bilayers and an H-capped back. The lowest bilayer and its H are held. The modified layer is the lowest of 17,082 structures that a search on learned potentials tried, of which r²SCAN+rVV10 in our DFT code relaxed and ranked the best. It needn't be the form that a plasma leaves. For this impact it was thickened by 3.1 Å of its crystal. The cell is Si₇₂F₉H₉, over 115 Å², and 13.3 Å thick. Here only 27 atoms count as its back, and the rest are free. Before the impact, as judged by distance, 9 of the cell's 9 F atoms are already bonded to the host (as 9 SiF).", "known_errors": "This is one trajectory, and no yield or mean. The first collision changes smoothly with the aim and the energy, but what leaves and what damage stays can change wholly with a shift of a few tenths of an Å, as a real surface's vibrations would bring. The surface is undamaged, where one under a plasma is soon disordered. The electrons stay in their ground state, so an ion's neutralisation energy and any heating of the electrons are left out. Along the part of its path that lies no more than 1 Å outside the slab, Lindhard and Scharff's formula puts the projectile's loss to them at 0.3 eV (under 1% of its energy), which is only a rough guide for so slow an atom. The usual cells' sizes and frictions were tested with the learned potential NEP89 and a ZBL repulsion, on 780 impacts of Ar at 25 to 75 eV on 13 surfaces, against cells of about 800 to 1,500 atoms, which for the amorphous ones were wider but no deeper. The projectile's fate was the same in 97%, and the energy that it kept differed by a mean 0.4% of the impact's. Where either cell lost an atom off its top, both lost as many in about 70%. The counts of broken bonds differed by 28% of their mean. This sort of impact hasn't been checked against measurements.", "depths": "Depths count down from the host's top, which is the highest atom of its own elements in the slab at rest, outside any loose molecule, and are negative above that. Bonds are judged by distance.", "first_atoms_near_the_line_of_flight_in_r²SCAN": [{"atom": "F", "depth_Å": -1.61, "off_the_line_by_Å": 0.1, "bonded_to": "1 Si", "its_shortest_bond_Å": 1.61, "Bader_charge_e": -0.84}, {"atom": "Si", "depth_Å": 0.0, "off_the_line_by_Å": 0.1, "bonded_to": "3 Si and 1 F", "its_shortest_bond_Å": 1.61, "Bader_charge_e": 0.84}, {"atom": "Si", "depth_Å": 7.03, "off_the_line_by_Å": 0.1, "bonded_to": "4 Si", "its_shortest_bond_Å": 2.35}, {"atom": "Si", "depth_Å": 9.38, "off_the_line_by_Å": 0.1, "bonded_to": "4 Si", "its_shortest_bond_Å": 2.35}], "outcome_in_r²SCAN": "The Ar is reflected, and keeps 0.72 eV (1.4% of its energy). Nothing else leaves within 529 fs. The impact reaches the slab's back, so the slab wasn't relaxed.", "the_trajectory_in_r²SCAN": {"fs": 529, "steps": 247, "the_projectile's_greatest_depth_Å": -2.11, "its_closest_approaches_Å": {"F": 1.27, "Si": 2.51}, "falls_to_a_lower_electronic_state": ["0.19 eV at 66 fs"], "what_came_clear": [{"what": "Ar", "through": "the top", "clear_after_fs": 265, "kinetic_energy_far_away_eV": 0.72, "degrees_from_the_normal": 29, "turned_by_degrees": 151, "cost_of_the_rest_of_its_way_when_taken_out_eV": 0.02}], "greatest_kinetic_energy_of_one_of_the_slab's_atoms_eV": {"Si": {"in_the_trajectory": 32.79, "from_a_head-on_collision_of_two_free_atoms": 48.48}, "F": {"in_the_trajectory": 11.39, "from_a_head-on_collision_of_two_free_atoms": 43.68}}, "where_the_energy_is_at_the_end_eV": {"the_motion_of_all_that_left": 0.72, "the_motion_of_all_that_stayed": 2.54, "potential_energy": 10.51, "taken_up_by_friction": 36.06, "lost_in_changes_of_electronic_state": 0.19, "lost_by_the_total's_error": -0.02}, "some_steps": {"columns": ["fs", "the projectile's depth, Å", "its kinetic energy, eV", "its nearest atom, Å", "the slab's kinetic energy, eV", "the potential energy, eV"], "rows": [[0.8, -4.83, 50.0, "F 3.22", 0.0, -0.01], [5.0, -4.18, 49.85, "F 2.57", 0.0, 0.14], [9.2, -3.53, 47.83, "F 1.94", 0.04, 2.09], [13.5, -2.92, 34.9, "F 1.41", 1.9, 13.15], [17.2, -2.51, 15.98, "F 1.27", 10.77, 23.2], [20.7, -2.28, 5.04, "F 1.41", 20.24, 24.84], [44.5, -2.12, 1.29, "F 3.23", 39.37, 9.36], [69.6, -2.15, 1.13, "F 2.70", 22.95, 25.27], [99.3, -2.3, 0.66, "F 2.46", 11.65, 20.24], [136.9, -2.71, 0.6, "F 2.80", 8.87, 20.31], [206.4, -3.74, 0.71, "F 3.10", 6.57, 17.66], [241.0, -4.31, 0.74, "F 3.33", 7.26, 15.72], [283.0, null, null, null, 4.93, 16.11], [492.8, null, null, null, 3.21, 10.65]]}}, "the_hardest_collision": {"about": "The step with the greatest force on the projectile, before anything had left. Its potential energy counts from the slab at rest and the projectile far away, and is a single point in each method on r²SCAN's structures. ", "fs": 17.2, "depth_Å": -2.51, "nearest_atom": "F", "distance_Å": 1.27, "r²SCAN_force_eV_per_Å": 51.4, "the_projectile's_kinetic_energy_eV": 15.98, "potential_energy_eV": {"r²SCAN": 23.2, "r²SCAN+rVV10": 23.06, "PBEsol": 22.36, "RPBE": 23.55}, "the_methods'_spread": "1.19 eV, which is 2% of the impact's energy"}, "starting_structure": {"about": "36 atoms at and beneath the first contact, relaxed in r²SCAN. All places are in Cartesian Å, with x and y from the aim, and z from the host's top. The line of flight crosses x = y = 0 at z = 0.00.", "cell": [[-5.766, 9.986, 0.0], [-5.766, -9.986, 0.0], [0.0, 0.0, 27.3]], "r²SCAN_gap_on_these_k-points_eV": 1.63, "atoms": ["F -0.09 -0.03 1.61", "F 3.75 -0.03 1.61", "F 1.83 3.30 1.61", "F 1.83 -3.36 1.61", "F -2.02 3.30 1.61", "F -2.02 -3.36 1.61", "F -3.94 -0.03 1.61", "Si 3.75 -0.03 0.00", "Si -2.02 3.29 0.00", "Si -0.09 -0.03 0.00", "Si 1.83 3.30 0.00", "Si 1.83 -3.36 0.00", "Si -2.02 -3.36 0.00", "Si -3.94 -0.03 0.00", "Si 1.83 1.08 -0.75", "Si -0.09 -2.25 -0.75", "Si -2.02 1.08 -0.75", "Si 3.75 -2.25 -0.75", "Si -0.09 4.41 -0.75", "Si -3.94 -2.25 -0.75", "Si 5.67 1.08 -0.75", "Si 3.75 4.41 -0.75", "Si 1.83 -5.58 -0.75", "Si 1.83 1.08 -3.11", "Si -0.09 -2.25 -3.11", "Si -2.02 1.08 -3.11", "Si 3.75 -2.25 -3.11", "Si -0.09 4.40 -3.11", "Si -3.94 -2.25 -3.11", "Si 5.67 1.08 -3.11", "Si 1.83 -1.14 -3.89", "Si -0.09 2.19 -3.89", "Si -2.02 -1.14 -3.89", "Si 3.75 2.19 -3.89", "Si -0.09 -4.47 -3.89", "Si -3.94 2.19 -3.89"]}, "run_times": ["r²SCAN relaxation in VASP (90 atoms): 584 s on 32 vCPUs (Intel Xeon).", "single points of a free atom or molecule in VASP, in several spin states (r²SCAN) (1 atoms): 32 s on 16 vCPUs (AMD EPYC).", "a leg of a r²SCAN trajectory in VASP, 3 runs (91 atoms): 4,551 to 7,658 s each on 32 vCPUs (AMD EPYC, Intel Xeon).", "single points in VASP (r²SCAN, r²SCAN+rVV10, PBEsol, RPBE), 2 runs (90 to 91 atoms): 110 to 503 s each on 32 vCPUs (AMD EPYC, Intel Xeon).", "single points of a free atom or molecule in VASP, in several spin states (r²SCAN, r²SCAN+rVV10, PBEsol, RPBE) (1 atoms): 54 s on 16 vCPUs (AMD EPYC).", "r²SCAN single point in VASP, with Bader's charges by critic2 (90 atoms): 130 s on 32 vCPUs (AMD EPYC)."]}